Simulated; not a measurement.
{"material": "Pm-3m FeCo(110) on Pnma LaInO₃(100)", "family": "metals on semiconductors and insulators", "design": {"substrate": "LaInO3", "film": "FeCo", "fit": 1}, "method": "One abrupt interface between two stoichiometric slabs in vacuum, at 0 K, with the film strained to the substrate. Indices are on the axes of each space group's standard setting. Each crystal was relaxed beforehand in r²SCAN+rVV10 in VASP. The learned potential PET-MAD ranked its faces and endings, and with D3 chose the arrangement, and but for magnetic metals and some other magnets set the film's thinning and inner displacements and each slab's far face, which DFT holds as they are. r²SCAN+rVV10 in our DFT code (PAW, 480 eV, dipole correction) relaxed up to 6 Å on each side of the interface, and the same atoms of each slab alone, for up to three pairs of endings. The values are those of the pair with the highest work of separation less the cost of its two cuts, which is the potential's less what the bare slabs gain in DFT. Band edges are those of the unstrained bulk crystals in HSE06, plus any spin–orbit shift from r²SCAN in VASP, lined up by the atoms' potentials in each slab's middle, and followed to the interface along any field there.", "check_against_measurements": {"summary": "The barriers were compared with published measurements on 249 pairs, whatever face was measured and with a pair's two barriers related by its measured gap, and were 0.45 eV off for electrons and 0.53 for holes (root mean square), with the largest misses on wide gaps. Their differences between two substrates under one metal beat predicting none, though for electrons only narrowly without the gaps of over 5 eV, but those between two metals on one substrate didn't: they were 0.44 eV off against 0.38, though 70% of those measured at 0.2 eV or more had the right sign. The works were compared with those of 62 pairs, mostly from liquid drops on ceramics or glass and then raised by 28% (the median by which the solid metals' calculated surface energies exceed their liquids' measured surface tensions), and were 0.76 J/m² too high on average, most of all on nitrides, SiC and diamond, and their differences were worse than predicting none (1.04 against 0.54 J/m²). The dipole is unchecked. Where two metals' barriers were calculated to differ by 0.65 eV or more, the measured difference was typically a third of that, so a ranking of metals is the calculation's, and may not hold in real contacts. The 25 electron barriers that were calculated at 0.6 eV or less, with 1.5 eV or more for holes, were 0.5 eV too low on average. About a fifth of the library was added after this comparison: most of its magnets, ordered alloys and semimetals, every crystal of over 24 atoms, and those with Pr, Nd or a noble gas. Eleven electron barriers with those metals, seven of them Cr's, were then 0.77 eV off, or 0.43 without Cr on BN, which was 2.2 eV too low. Three more were stopped unfinished.", "properties": {"electron barrier": {"bar": "missed, with an error in a change of substrate of 0.63 eV, against a bar of 0.40 and 1.31 for predicting no change", "least_change_taken_as_resolved": "0.65 eV"}, "hole barrier": {"bar": "missed, with an error in a change of substrate of 0.80 eV, against a bar of 0.40 and 1.71 for predicting no change", "least_change_taken_as_resolved": "0.8 eV"}}, "failed": {"a barrier's change between two metals on one substrate": "an error of 0.44 eV, against a bar of 0.40 and 0.38 for predicting no change", "work of separation": "an error in a change of 1.04 J/m², against a bar of 0.45 and 0.54 for predicting no change"}}, "known_limit": "Against measurements of liquid metals on crystals with a gap, this method's works of separation did worse than predicting no change. They are those of ideal, clean faces, and can be many times the measured ones, above all on diamond, SiC and nitrides.", "warnings": ["Nothing tests how far the two crystals would react in time, or whether this interface could be grown. Other faces, endings or oxygen contents can give very different values."], "substrate": {"formula": "LaInO3", "space_group": "Pnma", "lattice_lengths_A": [5.941, 8.227, 5.723], "face": "(100)", "cells_in_the_ending": 1, "outer_planes_before_relaxing": "O₂, LaO at 0.9 Å, In₂O at 1.3 Å, La at 1.5 Å", "on_the_relaxed_bare_face": "each element's outermost atom lies at a depth of 0.0 Å for O, 0.7 Å for La and 0.9 Å for In", "hse06_gap_eV": 4.35, "r2scan_rvv10_gap_without_spin_orbit_coupling_eV": 3.51, "spin_orbit_coupling_included": true, "bare_ionisation_energy_eV": 6.87, "bare_electron_affinity_eV": 2.52}, "film": {"formula": "FeCo", "space_group": "Pm-3m", "lattice_lengths_A": [2.828, 2.828, 2.828], "face": "(110)", "cells_in_the_ending": 1, "outer_planes_before_relaxing": "FeCo, FeCo at 2.0 Å", "on_the_relaxed_bare_face": "each element's outermost atom lies at a depth of 0.0 Å for Fe and 0.1 Å for Co", "note": "The lattice lengths are the unstrained crystal's, and the bare levels the strained film's.", "bare_work_function_eV": 4.97}, "fit": "4 cells of FeCo(110) on 1 of LaInO₃(100), with [001] along [001], in 47.1 Å² and 118 atoms; the film is strained by +2.9% and +1.2% in the plane and −2.2% along its normal", "values": {"electron_barrier_eV": 1.51, "hole_barrier_eV": 2.84, "work_of_separation_J_per_m2": 2.19, "shortest_distance_across_A": 1.97, "interface_dipole_eV": 0.94}, "standard_errors": {}, "definitions": {"electron_barrier_eV": "The substrate's conduction edge less the Fermi level.", "hole_barrier_eV": "The Fermi level less the substrate's valence edge.", "work_of_separation_J_per_m2": "The energy to part the interface into two relaxed slabs, with the film still strained.", "shortest_distance_across_A": "The shortest distance between an atom of the substrate and one of the film.", "interface_dipole_eV": "How far joining raises the film's levels against the substrate's, from where a common vacuum level puts them."}, "search": ["the learned potential PET-MAD, with D3's dispersion, relaxed 32 placings, and has a work of separation of 2.87 J/m² for this one", "LaInO₃ ends, before relaxing and in one cell of its face, in O₂, LaO at 0.9 Å, In₂O at 1.3 Å, La at 1.5 Å", "FeCo ends, before relaxing and in one cell of its face, in FeCo, FeCo at 2.0 Å", "the potential has no spin, and was given Cr in place of Fe and Ni in place of Co", "in the search, ferromagnetic FeCo kept its bulk's structure throughout"], "other_endings": [], "bonding": "shortest distance across 1.97 Å (Co–O, the film's atom first); contacts within 1.17 times their covalent radii and 0.7 Å of both atoms' shortest: Co–O 4.2 per nm² at 1.97–2.07 Å, Fe–O 8.5 per nm² at 2.00–2.06 Å, Co–In 4.2 per nm² at 2.89–2.94 Å", "structure": {"cell_A": [[5.723, 0.0, 0.0], [0.0, 8.227, 0.0], [0.0, 0.0, 44.8]], "symbols": "O O La O In In O La O O O O La O In In O La O O O O La O In In O La O O O O La O In In O La O O O O La O In In O La O O O O La O In In O La O O O O La O In In O La O O Fe Co Fe Co Fe Co Fe Co Fe Co Fe Co Fe Co Fe Co Fe Co Fe Co Fe Co Fe Co Fe Co Fe Co Fe Co Fe Co Fe Co Fe Co Fe Co Fe Co Fe Co Fe Co Fe Co Fe Co", "substrate_atoms": 70, "positions_from_the_learned_potential_A": [[3.78, 3.97, 6.92], [3.78, 0.14, 6.93], [3.01, 6.17, 7.59], [0.65, 2.06, 7.52], [5.64, 0.11, 7.87], [5.64, 4.0, 7.87], [5.31, 6.17, 7.96], [2.93, 2.06, 7.99], [1.69, 4.6, 8.93], [1.69, 7.74, 8.93], [4.66, 3.68, 9.72], [4.66, 0.43, 9.72], [0.12, 6.17, 10.41], [2.22, 2.06, 10.45], [2.84, 0.02, 10.75], [2.84, 4.09, 10.75], [3.46, 6.17, 10.92], [5.64, 2.06, 11.13], [1.12, 4.61, 11.95], [1.12, 7.73, 11.95], [3.98, 3.62, 12.56], [3.98, 0.5, 12.56], [2.77, 6.17, 13.43], [0.65, 2.06, 13.47], [0.0, 0.0, 13.74], [0.0, 4.11, 13.74], [5.07, 6.17, 14.01], [2.95, 2.06, 14.06], [1.74, 4.61, 14.92], [1.74, 7.73, 14.92], [4.6, 3.62, 15.53], [4.6, 0.5, 15.53], [0.09, 6.17, 16.4], [2.21, 2.06, 16.44], [2.86, 0.0, 16.71], [2.86, 4.11, 16.71], [3.52, 6.17, 16.98], [5.63, 2.06, 17.03], [1.12, 4.61, 17.89], [1.12, 7.73, 17.89], [3.98, 3.62, 18.51], [3.98, 0.5, 18.51], [2.77, 6.17, 19.37], [0.65, 2.06, 19.41], [0.0, 0.0, 19.68], [0.0, 4.11, 19.68], [5.07, 6.17, 19.95], [2.95, 2.06, 20.0], [1.74, 4.61, 20.86], [1.74, 7.73, 20.86], [4.6, 3.58, 21.41], [4.6, 0.53, 21.41], [0.1, 6.15, 22.58], [2.32, 2.06, 22.54], [2.91, 8.21, 22.56], [2.92, 4.15, 22.56], [3.49, 6.17, 22.76], [5.66, 2.04, 22.91], [1.41, 4.55, 24.04], [1.35, 7.78, 23.97], [4.2, 3.66, 24.24], [4.15, 0.44, 24.29], [2.89, 6.22, 25.17], [0.57, 2.04, 25.18], [5.72, 8.16, 25.71], [5.71, 4.17, 25.72], [5.14, 6.16, 25.01], [2.83, 2.1, 25.31], [2.85, 4.19, 26.95], [2.84, 0.05, 26.96], [4.28, 1.59, 37.88], [5.71, 3.65, 37.88], [4.28, 3.65, 35.92], [5.71, 1.59, 35.92], [4.28, 1.59, 33.96], [5.71, 3.65, 33.96], [4.28, 3.65, 32.01], [5.71, 1.59, 32.01], [4.28, 1.59, 30.05], [5.71, 3.65, 30.05], [4.28, 3.65, 28.1], [5.71, 1.59, 28.1], [4.28, 5.7, 37.88], [5.71, 7.76, 37.88], [4.28, 7.76, 35.92], [5.71, 5.7, 35.92], [4.28, 5.7, 33.96], [5.71, 7.76, 33.96], [4.28, 7.76, 32.01], [5.71, 5.7, 32.01], [4.28, 5.7, 30.05], [5.71, 7.76, 30.05], [4.28, 7.76, 28.1], [5.71, 5.7, 28.1], [1.41, 1.59, 37.88], [2.84, 3.65, 37.88], [1.41, 3.65, 35.92], [2.84, 1.59, 35.92], [1.41, 1.59, 33.96], [2.84, 3.65, 33.96], [1.41, 3.65, 32.01], [2.84, 1.59, 32.01], [1.41, 1.59, 30.05], [2.84, 3.65, 30.05], [1.41, 3.65, 28.1], [2.84, 1.59, 28.1], [1.41, 5.7, 37.88], [2.84, 7.76, 37.88], [1.41, 7.76, 35.92], [2.84, 5.7, 35.92], [1.41, 5.7, 33.96], [2.84, 7.76, 33.96], [1.41, 7.76, 32.01], [2.84, 5.7, 32.01], [1.41, 5.7, 30.05], [2.84, 7.76, 30.05], [1.41, 7.76, 28.1], [2.84, 5.7, 28.1]], "relaxed_positions_A": [[3.78, 3.97, 6.92], [3.78, 0.14, 6.93], [3.01, 6.17, 7.59], [0.65, 2.06, 7.52], [5.64, 0.11, 7.87], [5.64, 4.0, 7.87], [5.31, 6.17, 7.96], [2.93, 2.06, 7.99], [1.69, 4.6, 8.93], [1.69, 7.74, 8.93], [4.66, 3.68, 9.72], [4.66, 0.43, 9.72], [0.12, 6.17, 10.41], [2.22, 2.06, 10.45], [2.84, 0.02, 10.75], [2.84, 4.09, 10.75], [3.46, 6.17, 10.92], [5.64, 2.06, 11.13], [1.12, 4.61, 11.95], [1.12, 7.73, 11.95], [3.98, 3.62, 12.56], [3.98, 0.5, 12.56], [2.77, 6.17, 13.43], [0.65, 2.06, 13.47], [0.0, 0.0, 13.74], [0.0, 4.11, 13.74], [5.07, 6.17, 14.01], [2.95, 2.06, 14.06], [1.74, 4.61, 14.92], [1.74, 7.73, 14.92], [4.6, 3.62, 15.53], [4.6, 0.5, 15.53], [0.09, 6.17, 16.4], [2.21, 2.06, 16.44], [2.86, 0.0, 16.71], [2.86, 4.11, 16.71], [3.52, 6.17, 16.98], [5.63, 2.06, 17.03], [1.12, 4.61, 17.89], [1.12, 7.73, 17.89], [3.98, 3.62, 18.51], [3.98, 0.5, 18.51], [2.77, 6.17, 19.37], [0.65, 2.06, 19.41], [0.0, 0.0, 19.68], [0.0, 4.11, 19.68], [5.07, 6.17, 19.95], [2.95, 2.06, 20.0], [1.74, 4.61, 20.86], [1.74, 7.73, 20.86], [4.61, 3.6, 21.42], [4.61, 0.52, 21.42], [0.09, 6.17, 22.54], [2.3, 2.06, 22.51], [2.9, 8.21, 22.57], [2.91, 4.14, 22.57], [3.48, 6.18, 22.78], [5.66, 2.06, 22.91], [1.34, 4.56, 23.99], [1.32, 7.8, 23.97], [4.18, 3.65, 24.26], [4.16, 0.48, 24.28], [2.87, 6.19, 25.18], [0.56, 2.06, 25.26], [5.7, 8.19, 25.71], [5.69, 4.19, 25.72], [5.15, 6.18, 25.09], [2.82, 2.07, 25.38], [2.8, 4.23, 26.85], [2.78, -0.03, 26.87], [4.23, 1.45, 38.03], [5.66, 3.5, 38.03], [4.23, 3.5, 36.08], [5.66, 1.45, 36.08], [4.23, 1.45, 34.12], [5.66, 3.5, 34.12], [4.23, 3.51, 32.14], [5.66, 1.45, 32.16], [4.24, 1.44, 30.17], [5.66, 3.49, 30.15], [4.22, 3.49, 28.14], [5.65, 1.46, 28.24], [4.23, 5.56, 38.03], [5.66, 7.62, 38.03], [4.23, 7.62, 36.08], [5.66, 5.56, 36.08], [4.23, 5.56, 34.12], [5.66, 7.62, 34.12], [4.23, 7.62, 32.15], [5.66, 5.56, 32.16], [4.23, 5.56, 30.16], [5.66, 7.61, 30.16], [4.25, 7.62, 28.14], [5.67, 5.57, 28.25], [1.36, 1.45, 38.03], [2.8, 3.5, 38.03], [1.36, 3.5, 36.08], [2.8, 1.45, 36.08], [1.36, 1.45, 34.12], [2.8, 3.5, 34.12], [1.36, 3.51, 32.14], [2.79, 1.45, 32.16], [1.35, 1.44, 30.17], [2.79, 3.49, 30.17], [1.36, 3.49, 28.13], [2.8, 1.42, 28.34], [1.36, 5.56, 38.03], [2.8, 7.62, 38.03], [1.36, 7.62, 36.08], [2.8, 5.56, 36.08], [1.36, 5.56, 34.12], [2.8, 7.62, 34.12], [1.36, 7.62, 32.14], [2.8, 5.56, 32.16], [1.35, 5.56, 30.17], [2.8, 7.6, 30.18], [1.34, 7.62, 28.15], [2.79, 5.54, 28.32]], "largest_force_eV_per_A": 0.071}, "run_times": ["structure search with the learned potential PET-MAD and D3 (118 atoms): 345 s on 16 vCPUs (AMD EPYC).", "r²SCAN+rVV10 potentials and edges of a bulk crystal in our DFT code (20 atoms): 13 s on 16 vCPUs (AMD EPYC).", "HSE06 band edges of a bulk crystal in our DFT code (20 atoms): 16 s on 60 vCPUs (AMD EPYC).", "r²SCAN+rVV10 relaxation of a slab in our DFT code, 3 runs (48 to 118 atoms): 65 to 1,621 s each on 16 vCPUs (AMD EPYC, Intel Xeon).", "r²SCAN+rVV10 single point of a slab in our DFT code (118 atoms): 385 s on 60 vCPUs (Intel Xeon).", "r²SCAN+rVV10 single point of a slab in our DFT code, 2 runs (48 to 70 atoms): 81 to 137 s each on 16 vCPUs (AMD EPYC)."]}